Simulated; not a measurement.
{"material": "I4₁md NbP(101) on Immm Sr₂PdO₃(101)", "family": "metals on semiconductors and insulators", "design": {"substrate": "Sr2PdO3", "film": "NbP", "fit": 1}, "method": "One abrupt interface between two stoichiometric slabs in vacuum, at 0 K, with the film strained to the substrate. Indices are on the axes of each space group's standard setting. Each crystal was relaxed beforehand in r²SCAN+rVV10 in VASP. The learned potential PET-MAD ranked its faces and endings, and with D3 chose the arrangement, and but for magnetic metals and some other magnets set the film's thinning and inner displacements and each slab's far face, which DFT holds as they are. r²SCAN+rVV10 in our DFT code (PAW, 480 eV, dipole correction) relaxed up to 6 Å on each side of the interface, and the same atoms of each slab alone, for up to three pairs of endings. The values are those of the pair with the highest work of separation less the cost of its two cuts, which is the potential's less what the bare slabs gain in DFT. Band edges are those of the unstrained bulk crystals in HSE06, plus any spin–orbit shift from r²SCAN in VASP, lined up by the atoms' potentials in each slab's middle, and followed to the interface along any field there.", "check_against_measurements": {"summary": "The barriers were compared with published measurements on 249 pairs, whatever face was measured and with a pair's two barriers related by its measured gap, and were 0.45 eV off for electrons and 0.53 for holes (root mean square), with the largest misses on wide gaps. Their differences between two substrates under one metal beat predicting none, though for electrons only narrowly without the gaps of over 5 eV, but those between two metals on one substrate didn't: they were 0.44 eV off against 0.38, though 70% of those measured at 0.2 eV or more had the right sign. The works were compared with those of 62 pairs, mostly from liquid drops on ceramics or glass and then raised by 28% (the median by which the solid metals' calculated surface energies exceed their liquids' measured surface tensions), and were 0.76 J/m² too high on average, most of all on nitrides, SiC and diamond, and their differences were worse than predicting none (1.04 against 0.54 J/m²). The dipole is unchecked. Where two metals' barriers were calculated to differ by 0.65 eV or more, the measured difference was typically a third of that, so a ranking of metals is the calculation's, and may not hold in real contacts. The 25 electron barriers that were calculated at 0.6 eV or less, with 1.5 eV or more for holes, were 0.5 eV too low on average. About a fifth of the library was added after this comparison: most of its magnets, ordered alloys and semimetals, every crystal of over 24 atoms, and those with Pr, Nd or a noble gas. Eleven electron barriers with those metals, seven of them Cr's, were then 0.77 eV off, or 0.43 without Cr on BN, which was 2.2 eV too low. Three more were stopped unfinished.", "properties": {"electron barrier": {"bar": "missed, with an error in a change of substrate of 0.63 eV, against a bar of 0.40 and 1.31 for predicting no change", "least_change_taken_as_resolved": "0.65 eV"}, "hole barrier": {"bar": "missed, with an error in a change of substrate of 0.80 eV, against a bar of 0.40 and 1.71 for predicting no change", "least_change_taken_as_resolved": "0.8 eV"}}, "failed": {"a barrier's change between two metals on one substrate": "an error of 0.44 eV, against a bar of 0.40 and 0.38 for predicting no change", "work of separation": "an error in a change of 1.04 J/m², against a bar of 0.45 and 0.54 for predicting no change"}}, "known_limit": "Against measurements of liquid metals on crystals with a gap, this method's works of separation did worse than predicting no change. They are those of ideal, clean faces, and can be many times the measured ones, above all on diamond, SiC and nitrides. Our DFT code often warns that a k-mesh, which is shifted off Γ, lacks the crystal's symmetry. For 107 bulk crystals with that warning, the HSE06 gaps were within 0.1 eV of VASP's. Its effect on the slabs is untested.", "warnings": ["Nothing tests how far the two crystals would react in time, or whether this interface could be grown. Other faces, endings or oxygen contents can give very different values."], "caution": "Some of these results are doubtful; see the notes after them.", "substrate": {"formula": "Sr2PdO3", "space_group": "Immm", "lattice_lengths_A": [3.518, 3.992, 12.779], "face": "(101)", "cells_in_the_ending": 1, "outer_planes_before_relaxing": "Sr, O at 0.7 Å, PdO at 1.2 Å, O at 1.7 Å", "on_the_relaxed_bare_face": "each element's outermost atom lies at a depth of 0.0 Å for Sr, 0.6 Å for O and 0.9 Å for Pd", "hse06_gap_eV": 2.03, "r2scan_rvv10_gap_without_spin_orbit_coupling_eV": 0.57, "spin_orbit_coupling_included": true, "bare_ionisation_energy_eV": 3.23, "bare_electron_affinity_eV": 1.2}, "film": {"formula": "NbP", "space_group": "I4_1md", "lattice_lengths_A": [3.334, 3.334, 11.399], "face": "(101)", "cells_in_the_ending": 1, "outer_planes_before_relaxing": "P, Nb at 0.5 Å, Nb at 1.3 Å, P at 2.4 Å", "on_the_relaxed_bare_face": "each element's outermost atom lies at a depth of 0.0 Å for P and 0.5 Å for Nb", "note": "The lattice lengths are the unstrained crystal's, and the bare levels the strained film's.", "bare_work_function_eV": 4.51}, "fit": "4 cells of NbP(101) on 3 of Sr₂PdO₃(101), with [010] along [11-1], in 79.4 Å² and 190 atoms; the film is strained by +3.8% and −3.4% in the plane and −0.2% along its normal", "values": {"electron_barrier_eV": 0.59, "hole_barrier_eV": 1.44, "work_of_separation_J_per_m2": 0.91, "shortest_distance_across_A": 1.91, "interface_dipole_eV": 2.72}, "standard_errors": {"electron_barrier_eV": 0.2, "hole_barrier_eV": 0.2, "interface_dipole_eV": 0.2}, "definitions": {"electron_barrier_eV": "The substrate's conduction edge less the Fermi level.", "hole_barrier_eV": "The Fermi level less the substrate's valence edge.", "work_of_separation_J_per_m2": "The energy to part the interface into two relaxed slabs, with the film still strained.", "shortest_distance_across_A": "The shortest distance between an atom of the substrate and one of the film.", "interface_dipole_eV": "How far joining raises the film's levels against the substrate's, from where a common vacuum level puts them.", "standard_errors": "Rough allowances for tied endings, a field in a slab, charge in r²SCAN's bands or a semimetal's gap on the k-mesh. They aren't statistical, and leave out the method's own error."}, "search": ["the learned potential PET-MAD, with D3's dispersion, relaxed 32 placings of 2 pairs of endings, and has a work of separation of 1.13 J/m² for this one", "Sr₂PdO₃ ends, before relaxing and in one cell of its face, in Sr, O at 0.7 Å, PdO at 1.2 Å, O at 1.7 Å", "NbP ends, before relaxing and in one cell of its face, in P, Nb at 0.5 Å, Nb at 1.3 Å, P at 2.4 Å"], "other_endings": ["in the same DFT with NbP ending in P, P at 0.8 Å, Nb at 1.3 Å, Nb at 2.1 Å, which ranks 0.22 J/m² behind: electron barrier 1.09 eV, hole barrier 0.94 eV, dipole +3.25 eV and work of separation 0.89 J/m², with a bare work function of 5.54 eV for NbP and P–Sr nearest across (its joined cell's furthest atom, of O, moved 0.32 Å; less sure, for charge in r²SCAN's own bands)"], "bonding": "shortest distance across 1.91 Å (Nb–O, the film's atom first); contacts within 1.17 times their covalent radii and 0.7 Å of both atoms' shortest: Nb–O 1.3 per nm² at 1.91 Å, P–Sr 5.0 per nm² at 3.07–3.47 Å, Nb–Sr 5.0 per nm² at 3.29–3.77 Å", "structure": {"cell_A": [[-1.996, 6.627, 0.0], [-11.977, 0.0, 0.0], [0.0, 0.0, 50.4]], "symbols": "Sr O Pd O O Sr Sr O Pd O O Sr Sr O Pd O O Sr Sr O Pd O O Sr Sr O Pd O O Sr Sr O Pd O O Sr Sr O Pd O O Sr Sr O Pd O O Sr Sr O Pd O O Sr Sr O Pd O O Sr Sr O Pd O O Sr Sr O Pd O O Sr Sr O Pd O O Sr Sr O Pd O O Sr Sr O Pd O O Sr Sr O Pd O O Sr Sr O Pd O O Sr Sr O Pd O O Sr Sr O Pd O O Sr Sr O Pd O O Sr Sr O Pd O O Sr P Nb Nb P P Nb Nb P P Nb Nb P P Nb Nb P P Nb Nb P P Nb Nb P P Nb Nb P P Nb Nb P P Nb Nb P P Nb Nb P P Nb Nb P P Nb Nb P P Nb Nb P P Nb Nb P P Nb Nb P P Nb Nb P", "substrate_atoms": 126, "positions_from_the_learned_potential_A": [[-3.99, 1.31, 6.92], [-3.99, 3.56, 7.55], [-3.99, 5.55, 7.82], [-5.99, 5.75, 8.02], [-5.99, 1.0, 8.28], [-5.99, 3.42, 9.07], [-3.99, 0.32, 10.17], [-3.99, 2.68, 10.84], [-3.99, 4.64, 11.39], [-5.99, 4.73, 11.27], [-5.99, 0.02, 11.86], [-5.99, 2.39, 12.52], [-5.99, 6.01, 13.51], [-3.99, 1.76, 14.17], [-3.99, 3.74, 14.71], [-5.99, 3.74, 14.71], [-3.99, 5.71, 15.25], [-5.99, 1.46, 15.91], [-5.99, 5.08, 16.91], [-3.99, 0.83, 17.56], [-3.99, 2.8, 18.1], [-5.99, 2.8, 18.1], [-3.99, 4.78, 18.65], [-5.99, 0.52, 19.3], [-5.99, 4.15, 20.3], [-5.99, 6.52, 20.95], [-3.99, 1.87, 21.49], [-5.99, 1.87, 21.49], [-3.99, 3.84, 22.04], [-3.99, 6.22, 22.69], [-5.99, 3.21, 23.69], [-5.98, 5.6, 24.36], [-3.98, 0.95, 24.93], [-5.99, 0.94, 24.75], [-3.96, 2.93, 25.43], [-4.0, 5.31, 26.06], [-5.98, 2.22, 27.07], [-5.98, 4.64, 27.76], [-7.98, 0.05, 28.43], [-8.0, 6.54, 28.0], [-4.04, 2.02, 28.58], [-4.11, 4.28, 29.27], [-11.98, 1.31, 6.92], [-11.97, 3.56, 7.55], [-11.98, 5.55, 7.82], [-2.0, 5.75, 8.02], [-2.0, 1.0, 8.28], [-1.99, 3.42, 9.07], [-11.98, 0.32, 10.17], [-11.98, 2.68, 10.84], [-11.98, 4.64, 11.39], [-2.0, 4.73, 11.27], [-2.0, 0.02, 11.86], [-2.0, 2.39, 12.52], [-2.0, 6.01, 13.51], [-11.98, 1.76, 14.17], [-11.98, 3.74, 14.71], [-2.0, 3.74, 14.71], [-11.98, 5.71, 15.25], [-2.0, 1.46, 15.91], [-2.0, 5.08, 16.91], [-11.98, 0.83, 17.56], [-11.98, 2.8, 18.1], [-2.0, 2.8, 18.1], [-11.98, 4.78, 18.65], [-2.0, 0.52, 19.3], [-2.0, 4.15, 20.3], [-2.0, 6.52, 20.95], [-11.98, 1.87, 21.49], [-2.0, 1.87, 21.49], [-11.98, 3.84, 22.04], [-11.98, 6.22, 22.69], [-2.0, 3.21, 23.69], [-1.99, 5.59, 24.42], [-11.98, 0.94, 25.01], [-1.99, 0.93, 24.81], [-11.99, 2.9, 25.6], [-11.99, 5.3, 26.13], [-2.07, 2.23, 27.15], [-1.94, 4.68, 27.97], [-4.01, 0.04, 28.36], [-3.98, 6.59, 28.19], [-12.12, 1.87, 29.89], [-11.87, 4.45, 29.45], [-7.98, 1.31, 6.92], [-7.98, 3.56, 7.55], [-7.98, 5.55, 7.82], [-9.98, 5.75, 8.02], [-9.98, 1.0, 8.28], [-9.98, 3.42, 9.07], [-7.98, 0.32, 10.17], [-7.98, 2.68, 10.84], [-7.98, 4.64, 11.39], [-9.98, 4.73, 11.27], [-9.98, 0.02, 11.86], [-9.98, 2.39, 12.52], [-9.98, 6.01, 13.51], [-7.98, 1.76, 14.17], [-7.98, 3.74, 14.71], [-9.98, 3.74, 14.71], [-7.98, 5.71, 15.25], [-9.98, 1.46, 15.91], [-9.98, 5.08, 16.91], [-7.98, 0.83, 17.56], [-7.98, 2.8, 18.1], [-9.98, 2.8, 18.1], [-7.98, 4.78, 18.65], [-9.98, 0.52, 19.3], [-9.98, 4.15, 20.3], [-9.98, 6.52, 20.95], [-7.98, 1.87, 21.49], [-9.98, 1.87, 21.49], [-7.98, 3.84, 22.04], [-7.98, 6.22, 22.69], [-9.98, 3.21, 23.69], [-9.99, 5.58, 24.39], [-7.99, 0.93, 24.94], [-9.98, 0.93, 24.82], [-8.01, 2.91, 25.42], [-7.96, 5.29, 25.96], [-9.91, 2.21, 27.1], [-10.06, 4.6, 27.89], [-2.01, 6.6, 28.8], [-10.01, 0.01, 28.28], [-7.93, 2.03, 28.59], [-7.98, 4.32, 29.12], [-3.33, 2.82, 43.48], [-6.33, 0.11, 42.29], [-3.29, 1.03, 41.65], [-5.53, 2.16, 41.12], [-2.58, 3.05, 40.26], [-5.39, 0.4, 39.22], [-2.45, 1.29, 38.43], [-4.63, 2.43, 37.88], [-1.69, 3.32, 37.1], [-4.5, 0.67, 36.05], [-1.54, 1.56, 35.26], [-3.72, 2.7, 34.75], [-5.8, 0.33, 33.92], [-3.62, 0.96, 32.93], [-6.68, 1.83, 32.15], [-2.79, 2.96, 31.66], [-10.32, 6.14, 43.48], [-1.34, 3.42, 42.29], [-10.28, 4.34, 41.65], [-12.52, 5.47, 41.12], [-9.57, 6.37, 40.26], [-12.37, 3.71, 39.22], [-9.44, 4.6, 38.43], [-11.62, 5.74, 37.88], [-6.68, 0.01, 37.1], [-11.49, 3.97, 36.02], [-8.54, 4.87, 35.23], [-10.75, 6.01, 34.71], [-12.76, 3.54, 33.84], [-10.58, 4.31, 32.87], [-1.78, 5.18, 32.2], [-9.76, 6.28, 31.44], [-4.33, 6.14, 43.48], [-7.33, 3.42, 42.29], [-4.29, 4.34, 41.65], [-6.53, 5.47, 41.12], [-3.58, 6.37, 40.26], [-6.38, 3.71, 39.22], [-3.45, 4.6, 38.43], [-5.63, 5.74, 37.88], [-0.69, 0.01, 37.1], [-5.49, 3.98, 36.05], [-2.53, 4.88, 35.22], [-4.74, 6.02, 34.73], [-6.76, 3.56, 33.93], [-4.58, 4.22, 32.95], [-7.66, 5.14, 32.28], [-3.97, 6.26, 31.62], [-9.32, 2.82, 43.48], [-0.34, 0.11, 42.29], [-9.28, 1.03, 41.65], [-11.52, 2.16, 41.12], [-8.57, 3.05, 40.26], [-11.37, 0.4, 39.22], [-8.44, 1.29, 38.43], [-10.62, 2.43, 37.88], [-7.67, 3.32, 37.1], [-10.49, 0.67, 36.02], [-7.56, 1.55, 35.24], [-9.75, 2.69, 34.67], [-11.77, 0.33, 33.87], [-9.54, 0.88, 32.86], [-0.59, 1.7, 31.72], [-8.85, 2.98, 31.67]], "relaxed_positions_A": [[-3.99, 1.31, 6.92], [-3.99, 3.56, 7.55], [-3.99, 5.55, 7.82], [-5.99, 5.75, 8.02], [-5.99, 1.0, 8.28], [-5.99, 3.42, 9.07], [-3.99, 0.32, 10.17], [-3.99, 2.68, 10.84], [-3.99, 4.64, 11.39], [-5.99, 4.73, 11.27], [-5.99, 0.02, 11.86], [-5.99, 2.39, 12.52], [-5.99, 6.01, 13.51], [-3.99, 1.76, 14.17], [-3.99, 3.74, 14.71], [-5.99, 3.74, 14.71], [-3.99, 5.71, 15.25], [-5.99, 1.46, 15.91], [-5.99, 5.08, 16.91], [-3.99, 0.83, 17.56], [-3.99, 2.8, 18.1], [-5.99, 2.8, 18.1], [-3.99, 4.78, 18.65], [-5.99, 0.52, 19.3], [-5.99, 4.15, 20.3], [-5.99, 6.52, 20.95], [-3.99, 1.87, 21.49], [-5.99, 1.87, 21.49], [-3.99, 3.84, 22.04], [-3.99, 6.22, 22.69], [-5.99, 3.21, 23.69], [-5.98, 5.6, 24.34], [-3.98, 0.95, 24.9], [-5.99, 0.95, 24.75], [-3.96, 2.93, 25.4], [-4.0, 5.3, 26.05], [-5.98, 2.22, 27.08], [-5.98, 4.65, 27.73], [-7.98, 0.06, 28.37], [-7.99, 6.53, 27.98], [-4.02, 2.05, 28.54], [-4.11, 4.28, 29.27], [-11.98, 1.31, 6.92], [-11.97, 3.56, 7.55], [-11.98, 5.55, 7.82], [-2.0, 5.75, 8.02], [-2.0, 1.0, 8.28], [-1.99, 3.42, 9.07], [-11.98, 0.32, 10.17], [-11.98, 2.68, 10.84], [-11.98, 4.64, 11.39], [-2.0, 4.73, 11.27], [-2.0, 0.02, 11.86], [-2.0, 2.39, 12.52], [-2.0, 6.01, 13.51], [-11.98, 1.76, 14.17], [-11.98, 3.74, 14.71], [-2.0, 3.74, 14.71], [-11.98, 5.71, 15.25], [-2.0, 1.46, 15.91], [-2.0, 5.08, 16.91], [-11.98, 0.83, 17.56], [-11.98, 2.8, 18.1], [-2.0, 2.8, 18.1], [-11.98, 4.78, 18.65], [-2.0, 0.52, 19.3], [-2.0, 4.15, 20.3], [-2.0, 6.52, 20.95], [-11.98, 1.87, 21.49], [-2.0, 1.87, 21.49], [-11.98, 3.84, 22.04], [-11.98, 6.22, 22.69], [-2.0, 3.21, 23.69], [-1.99, 5.59, 24.39], [-11.98, 0.93, 24.97], [-1.99, 0.95, 24.82], [-11.98, 2.89, 25.56], [-11.98, 5.3, 26.12], [-2.06, 2.25, 27.15], [-1.94, 4.7, 27.96], [-4.0, 0.06, 28.29], [-3.98, 6.6, 28.12], [-12.14, 1.85, 29.91], [-11.87, 4.46, 29.45], [-7.98, 1.31, 6.92], [-7.98, 3.56, 7.55], [-7.98, 5.55, 7.82], [-9.98, 5.75, 8.02], [-9.98, 1.0, 8.28], [-9.98, 3.42, 9.07], [-7.98, 0.32, 10.17], [-7.98, 2.68, 10.84], [-7.98, 4.64, 11.39], [-9.98, 4.73, 11.27], [-9.98, 0.02, 11.86], [-9.98, 2.39, 12.52], [-9.98, 6.01, 13.51], [-7.98, 1.76, 14.17], [-7.98, 3.74, 14.71], [-9.98, 3.74, 14.71], [-7.98, 5.71, 15.25], [-9.98, 1.46, 15.91], [-9.98, 5.08, 16.91], [-7.98, 0.83, 17.56], [-7.98, 2.8, 18.1], [-9.98, 2.8, 18.1], [-7.98, 4.78, 18.65], [-9.98, 0.52, 19.3], [-9.98, 4.15, 20.3], [-9.98, 6.52, 20.95], [-7.98, 1.87, 21.49], [-9.98, 1.87, 21.49], [-7.98, 3.84, 22.04], [-7.98, 6.22, 22.69], [-9.98, 3.21, 23.69], [-9.99, 5.58, 24.37], [-7.99, 0.93, 24.9], [-9.98, 0.94, 24.84], [-8.01, 2.91, 25.39], [-7.96, 5.29, 25.96], [-9.9, 2.22, 27.1], [-10.06, 4.59, 27.87], [-2.02, 6.62, 28.77], [-10.01, 0.02, 28.24], [-7.94, 2.06, 28.57], [-7.97, 4.33, 29.12], [-3.33, 2.81, 43.54], [-6.33, 0.1, 42.35], [-3.29, 1.02, 41.7], [-5.53, 2.15, 41.17], [-2.58, 3.04, 40.32], [-5.38, 0.39, 39.28], [-2.45, 1.28, 38.49], [-4.63, 2.42, 37.94], [-1.68, 3.31, 37.16], [-4.51, 0.65, 36.1], [-1.54, 1.54, 35.31], [-3.74, 2.68, 34.79], [-5.79, 0.31, 33.97], [-3.62, 0.92, 32.96], [-6.7, 1.81, 32.19], [-2.83, 2.93, 31.71], [-10.32, 6.13, 43.54], [-1.34, 3.41, 42.35], [-10.27, 4.33, 41.7], [-12.52, 5.46, 41.17], [-9.57, 6.36, 40.32], [-12.37, 3.7, 39.28], [-9.43, 4.59, 38.49], [-11.62, 5.73, 37.94], [-6.67, -0.0, 37.16], [-11.5, 3.96, 36.07], [-8.54, 4.86, 35.3], [-10.74, 6.0, 34.77], [-12.77, 3.52, 33.89], [-10.59, 4.27, 32.94], [-1.8, 5.1, 32.25], [-9.79, 6.26, 31.58], [-4.33, 6.13, 43.54], [-7.33, 3.41, 42.35], [-4.28, 4.33, 41.7], [-6.53, 5.46, 41.17], [-3.58, 6.36, 40.32], [-6.38, 3.7, 39.28], [-3.44, 4.59, 38.49], [-5.63, 5.73, 37.94], [-0.69, -0.0, 37.16], [-5.51, 3.96, 36.11], [-2.52, 4.86, 35.28], [-4.75, 6.02, 34.79], [-6.77, 3.55, 33.97], [-4.6, 4.23, 33.0], [-7.69, 5.13, 32.3], [-3.96, 6.25, 31.66], [-9.32, 2.81, 43.54], [-0.34, 0.1, 42.35], [-9.27, 1.02, 41.7], [-11.52, 2.15, 41.17], [-8.57, 3.04, 40.32], [-11.37, 0.39, 39.28], [-8.44, 1.28, 38.49], [-10.62, 2.42, 37.94], [-7.67, 3.31, 37.16], [-10.51, 0.65, 36.07], [-7.56, 1.54, 35.31], [-9.75, 2.68, 34.75], [-11.79, 0.33, 33.9], [-9.56, 0.89, 32.92], [-0.62, 1.74, 31.76], [-8.86, 2.97, 31.74]], "largest_force_eV_per_A": 0.057}, "notes_on_the_results": {"warnings": ["The Fermi level has reached r²SCAN's own conduction band, whose carriers hold it back, so the barriers are less sure. The edges are read just behind the relaxed atoms."]}, "run_times": ["structure search with the learned potential PET-MAD and D3 (190 atoms): 413 s on 16 vCPUs (AMD EPYC).", "r²SCAN+rVV10 potentials and edges of a bulk crystal in our DFT code (6 atoms): 5 s on 16 vCPUs (AMD EPYC).", "HSE06 band edges of a bulk crystal in our DFT code (6 atoms): 12 s on 16 vCPUs (AMD EPYC).", "r²SCAN+rVV10 relaxation of a slab in our DFT code, 5 runs (64 to 190 atoms): 116 to 2,022 s each on 16 vCPUs (AMD EPYC, Intel Xeon).", "r²SCAN+rVV10 single point of a slab in our DFT code, 2 runs (190 atoms): 397 to 483 s each on 60 vCPUs (AMD EPYC).", "r²SCAN+rVV10 single point of a slab in our DFT code, 3 runs (64 to 126 atoms): 67 to 171 s each on 16 vCPUs (AMD EPYC, Intel Xeon)."]}